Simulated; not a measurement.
{"formula": "Sr2Sn3O8", "space_group": "C2/m", "property": "effective masses", "method": {"name": "r²SCAN without spin–orbit coupling or phonons, as the bare bands' conductivity masses, averaged over each edge's carriers at 300 K", "program": "The DFT code and BoltzTraP2 26.3.1", "known_error": "We have no test on bands as narrow as its holes', whose masses depend strongly on the functional, and whose real carriers often hop as small polarons, while in our tests the electrons' masses of 12 semiconductors were 8% off HSE06's."}, "notes": ["A carrier's mass is the harmonic mean over directions.", "The distance to the next band is the least at one k-point, among the states within 0.1 eV of the edge.", "Coordinates of k are in the reciprocal axes of the conventional cell.", "The remaining notes are on the crystal's structure and ground state.", "The gap in r²SCAN is typically 20 to 30% too narrow, by our tests."], "values": {"electron_mass_mₑ": 0.37, "electron_masses_by_direction_mₑ": {"along b": 0.32, "at 4° from c": 0.37, "at 4° from the normal to the bc plane": 0.45}, "electron_density_of_states_mass_mₑ": 0.37, "effective_density_of_conduction_states_at_300_K_per_cm3": 5.7e+18, "conduction_bottom_at": "Γ", "distance_to_the_next_conduction_band_eV": 3.47, "hole_mass_mₑ": 5.1, "hole_masses_by_direction_mₑ": {"along b": 2.4, "at 6° from c": 8.3, "at 6° from the normal to the bc plane": 19}, "hole_density_of_states_mass_mₑ": 9.9, "effective_density_of_valence_states_at_300_K_per_cm3": 7.8e+20, "valence_top_at": "near k = (0.06, 0.52, 0.01)", "distance_to_the_next_valence_band_eV": 0.06}, "structure": {"cell": {"a": 11.925, "b": 6.432, "c": 5.405, "beta": 110.43}, "sites": [["Sr", "4i", 0.2804, 0, 0.8384], ["Sn", "2a", 0, 0, 0], ["Sn", "4h", 0, 0.2609, 0.5], ["O", "4i", 0.0965, 0, 0.4083], ["O", "4i", 0.3932, 0, 0.5375], ["O", "8j", 0.1012, 0.2183, 0.8915]], "relaxed_in": "r²SCAN", "starting_structure": "a guess, made by putting other elements into a structure that a learned potential had relaxed, and scaling its cell"}, "ground_state": {"method": "r²SCAN", "program": "dft", "energy_above_hull_meV_per_atom": 20, "magnetic_order": "none"}, "run_times": {"this_property": ["r²SCAN single point with band energies, 5 runs (13 atoms, 48 k-points): from 7 s (bands at 88 k-points) to 12 s (bands at 320 k-points) on 16 vCPUs (AMD EPYC), summing to 46 s.", "r²SCAN single point with band energies (13 atoms, 48 k-points, bands at 1 k-point): 7 s on 4 vCPUs (AMD EPYC).", "BoltzTraP2, band interpolation and Boltzmann transport (13 atoms, 6 bands, 475 irreducible k-points): 8 s on 4 vCPUs (AMD EPYC).", "Together these used 13 vCPU-minutes."]}}